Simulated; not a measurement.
{"formula": "Ag2PdF4", "space_group": "P2_1/c", "property": "Bader charges", "method": {"name": "r²SCAN, with Bader's analysis of the density", "program": "our DFT code", "known_error": "In our tests on over 100 crystals, our DFT code's and VASP's mean charges of an element differed by 0.01 e in the median, and by about 0.3 e at most, in perchlorates, where our DFT code's match a calculation with all the electrons."}, "notes": ["A Bader charge is not an oxidation state: in a salt it's usually smaller, and in an alloy it also counts how the atoms share the space.", "Our own script averages the atoms' charges, and gives any maximum of the density on a bond between two like atoms of a non-metal or metalloid to those atoms.", "The remaining notes are on the crystal's structure and ground state.", "r²SCAN puts Cu's and Ag's filled d levels too high, so such a compound's gap is typically 1 to 2 eV too narrow, and can close."], "caution": "The crystal's structure or ground state is in some doubt; see the notes after the results.", "structure": {"cell": {"a": 3.824, "b": 8.827, "c": 5.962, "beta": 95.3}, "sites": [["Ag", "4e", 0.3219, 0.1667, 0.6586], ["Pd", "2a", 0, 0, 0], ["F", "4e", 0.2007, 0.706, 0.5221], ["F", "4e", 0.2775, 0.0505, 0.2858]], "relaxed_in": "r²SCAN", "starting_structure": "a guess, made by putting other elements into another crystal's structure, and relaxing or resizing it with learned potentials"}, "values": {"mean_charges_e": {"Ag": 0.79, "Pd": 1.08, "F": -0.66}, "mean_basin_volumes_Å3": {"Ag": 17.6, "Pd": 15.3, "F": 12.4}}, "ground_state": {"method": "r²SCAN", "program": "our DFT code", "energy_above_hull_meV_per_atom": 0, "magnetic_order": "none"}, "notes_on_the_results": {"notes": ["The remaining notes are on the crystal's structure and ground state.", "The crystal's relaxation began in space group P-1 with 14 atoms in the primitive cell, and ended within 0.03 Å of the higher symmetry of space group P2_1/c.", "Learned potentials relaxed some other structures of this formula and put them higher, and DFT didn't calculate them, so one may still be lower."]}, "run_times": {"this_property": ["Our DFT code, r²SCAN single point with Bader charges (14 atoms, 210 k-points): 11 s on 16 vCPUs (AMD EPYC)."]}}